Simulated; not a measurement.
{"series": "Selective deposition: each precursor on a layer of SiMe₃(NMe₂) [(dimethylamino)trimethylsilane] on dried amorphous SiO₂, with strained, exposed Si and 1.4 free OH per nm²", "what_changes": "the precursor", "about": "These values are gathered from the members' own records, and the series may have further members that aren't given here. A pair of members is compared in the methods that have both. The methods disagree on it if two put it in opposite orders, each by more than any stated margin, and it's otherwise too close to tell if one is within that margin. Signs are counted likewise. A percentage is null where the mean size is within the margin. Agreement between methods doesn't show that they're right.", "quantities": [{"quantity": "the whole precursor's adsorption energy on the full layer, in eV", "methods_and_checks": ["Plane-wave PAW DFT on slabs in the DFT code. Learned potentials proposed the structures, r²SCAN+rVV10 converged them, and any other method is a single point on those. Energies have no zero-point terms. Each member has the fastest of its searched reactions, by transition-state theory at 250 °C and 10 Pa, so the sort can change along the series. A product can fall back until its by-product leaves, or until a further step uses it up, which is assumed to take a second. An H atom that splits off an arriving molecule on a metal is assumed not to return. The layer is one packing in a small periodic cell, on an ideal slab, and a missing molecule repeats in every cell. A real layer has a range of gaps, and boundaries and dirt, and can spread aside to make room. A co-reactant can also change it, as by hydrolysing a silane's remaining ligands. So these numbers don't say whether a real film grows. No barrier in a layer has been checked against a measurement. Forty cases on layers were searched again, from another seed and with twice the effort. In r²SCAN+rVV10, 76 bound states moved by 0.06 eV on average (5% of the binding), and three were lower by 0.2 to 0.9 eV. 126 reactions' tops moved by 0.15 eV (13% of their mean distance from the gas's level): 12 were lower by 0.2 to 1.3 eV, and 14 higher by 0.2 to 1.0. So the fastest rate at 250 °C moved over a hundredfold on 17 of 75 faces. Both searches share their potentials and their rules for sites, and can miss the same path. These are calculated steps on ideal slabs, and no forecast of whether or where a film grows, even where the methods agree. A rule that we built on such steps called 22 of 50 published cases of selective deposition rightly (44%), where always saying “no selectivity” gets 25."], "members": [{"member": "HfCl₄ [hafnium tetrachloride]", "r²SCAN+rVV10": -0.97, "rev-vdW-DF2": -0.78, "optB88-vdW": -1.04, "HSE06-D3(BJ)": -1.07, "ωB97M-V": -1.06}, {"member": "MoCl₅ [molybdenum pentachloride]", "r²SCAN+rVV10": -0.88, "rev-vdW-DF2": -0.83, "optB88-vdW": -1.13, "HSE06-D3(BJ)": -0.99}, {"member": "MoO₂Cl₂ [dichlorodioxomolybdenum]", "r²SCAN+rVV10": -0.87, "rev-vdW-DF2": -0.75, "optB88-vdW": -1.0, "HSE06-D3(BJ)": -1.02}, {"member": "Ru(EtCp)₂ [bis(ethylcyclopentadienyl)ruthenium]", "r²SCAN+rVV10": -1.05, "rev-vdW-DF2": -0.97, "optB88-vdW": -1.35, "HSE06-D3(BJ)": -1.16, "ωB97M-V": -1.14}, {"member": "Ru(tmm)(CO)₃ [tricarbonyl(trimethylenemethane)ruthenium]", "r²SCAN+rVV10": -0.75, "rev-vdW-DF2": -0.59, "optB88-vdW": -0.94, "HSE06-D3(BJ)": -0.78, "ωB97M-V": -0.8}], "agreement": {"margin": 0.1, "all methods": {"on_each_member's_sign": {"agree": 5, "disagree": 0}, "on_each_pair's_order": {"agree": 4, "disagree": 0, "too_close_to_tell": 6}}, "rev-vdW-DF2 against r²SCAN+rVV10": {"on_each_member's_sign": {"agree": 5, "disagree": 0}, "on_each_pair's_order": {"agree": 6, "disagree": 0, "too_close_to_tell": 4}, "mean_difference": 0.12, "mean_absolute_difference_as_percent_of_the_mean_size": 13.3, "mean_absolute_difference_in_changes_between_members_as_percent_of_their_mean_size": 51.4}, "optB88-vdW against r²SCAN+rVV10": {"on_each_member's_sign": {"agree": 5, "disagree": 0}, "on_each_pair's_order": {"agree": 4, "disagree": 0, "too_close_to_tell": 6}, "mean_difference": -0.188, "mean_absolute_difference_as_percent_of_the_mean_size": 20.8, "mean_absolute_difference_in_changes_between_members_as_percent_of_their_mean_size": 82.9}, "HSE06-D3(BJ) against r²SCAN+rVV10": {"on_each_member's_sign": {"agree": 5, "disagree": 0}, "on_each_pair's_order": {"agree": 6, "disagree": 0, "too_close_to_tell": 4}, "mean_difference": -0.1, "mean_absolute_difference_as_percent_of_the_mean_size": 11.1, "mean_absolute_difference_in_changes_between_members_as_percent_of_their_mean_size": 35.7}, "ωB97M-V against r²SCAN+rVV10": {"on_each_member's_sign": {"agree": 3, "disagree": 0}, "on_each_pair's_order": {"agree": 2, "disagree": 0, "too_close_to_tell": 1}, "mean_difference": -0.0767, "mean_absolute_difference_as_percent_of_the_mean_size": 8.3, "mean_absolute_difference_in_changes_between_members_as_percent_of_their_mean_size": 13.3}}}, {"quantity": "the energy of the fastest reaction's top on the full layer, from the reactants, in eV", "methods_and_checks": ["Plane-wave PAW DFT on slabs in the DFT code. Learned potentials proposed the structures, r²SCAN+rVV10 converged them, and any other method is a single point on those. Energies have no zero-point terms. Each member has the fastest of its searched reactions, by transition-state theory at 250 °C and 10 Pa, so the sort can change along the series. A product can fall back until its by-product leaves, or until a further step uses it up, which is assumed to take a second. An H atom that splits off an arriving molecule on a metal is assumed not to return. The layer is one packing in a small periodic cell, on an ideal slab, and a missing molecule repeats in every cell. A real layer has a range of gaps, and boundaries and dirt, and can spread aside to make room. A co-reactant can also change it, as by hydrolysing a silane's remaining ligands. So these numbers don't say whether a real film grows. No barrier in a layer has been checked against a measurement. Forty cases on layers were searched again, from another seed and with twice the effort. In r²SCAN+rVV10, 76 bound states moved by 0.06 eV on average (5% of the binding), and three were lower by 0.2 to 0.9 eV. 126 reactions' tops moved by 0.15 eV (13% of their mean distance from the gas's level): 12 were lower by 0.2 to 1.3 eV, and 14 higher by 0.2 to 1.0. So the fastest rate at 250 °C moved over a hundredfold on 17 of 75 faces. Both searches share their potentials and their rules for sites, and can miss the same path. These are calculated steps on ideal slabs, and no forecast of whether or where a film grows, even where the methods agree. A rule that we built on such steps called 22 of 50 published cases of selective deposition rightly (44%), where always saying “no selectivity” gets 25."], "members": [{"member": "HfCl₄ [hafnium tetrachloride]", "note": "O–H* + HfCl₄ → O–HfCl₃* + HCl.", "r²SCAN+rVV10": -0.31, "rev-vdW-DF2": -0.22, "optB88-vdW": -0.45, "HSE06-D3(BJ)": -0.39, "ωB97M-V": -0.29}, {"member": "MoCl₅ [molybdenum pentachloride]", "note": "MoCl₅ → MoCl₄* + Cl*.", "r²SCAN+rVV10": 0.1, "rev-vdW-DF2": 0.23, "optB88-vdW": 0.0, "HSE06-D3(BJ)": 0.07}, {"member": "MoO₂Cl₂ [dichlorodioxomolybdenum]", "note": "MoO₂Cl₂ → MoO₂Cl₂*, with new covalent bonds.", "r²SCAN+rVV10": -0.14, "rev-vdW-DF2": 0.05, "optB88-vdW": -0.12, "HSE06-D3(BJ)": -0.13}, {"member": "Ru(EtCp)₂ [bis(ethylcyclopentadienyl)ruthenium]", "note": "Ru(EtCp)₂ → RuC₁₄H₁₇* + H*.", "r²SCAN+rVV10": 0.92, "rev-vdW-DF2": 1.01, "optB88-vdW": 0.8, "HSE06-D3(BJ)": 0.87, "ωB97M-V": 1.09}, {"member": "Ru(tmm)(CO)₃ [tricarbonyl(trimethylenemethane)ruthenium]", "note": "O–H* + Ru(tmm)(CO)₃ → O–Ru(CO)₃(tmm·H)*.", "r²SCAN+rVV10": 0.45, "rev-vdW-DF2": 0.5, "optB88-vdW": 0.2, "HSE06-D3(BJ)": 0.47, "ωB97M-V": 0.6}], "agreement": {"margin": 0.1, "all methods": {"on_each_member's_sign": {"agree": 3, "disagree": 0, "too_close_to_tell": 2}, "on_each_pair's_order": {"agree": 10, "disagree": 0}}, "rev-vdW-DF2 against r²SCAN+rVV10": {"on_each_member's_sign": {"agree": 3, "disagree": 0, "too_close_to_tell": 2}, "on_each_pair's_order": {"agree": 10, "disagree": 0}, "mean_difference": 0.11, "mean_absolute_difference_as_percent_of_the_mean_size": 28.6, "mean_absolute_difference_in_changes_between_members_as_percent_of_their_mean_size": 10.5}, "optB88-vdW against r²SCAN+rVV10": {"on_each_member's_sign": {"agree": 4, "disagree": 0, "too_close_to_tell": 1}, "on_each_pair's_order": {"agree": 10, "disagree": 0}, "mean_difference": -0.118, "mean_absolute_difference_as_percent_of_the_mean_size": 32.8, "mean_absolute_difference_in_changes_between_members_as_percent_of_their_mean_size": 19.0}, "HSE06-D3(BJ) against r²SCAN+rVV10": {"on_each_member's_sign": {"agree": 4, "disagree": 0, "too_close_to_tell": 1}, "on_each_pair's_order": {"agree": 10, "disagree": 0}, "mean_difference": -0.026, "mean_absolute_difference_as_percent_of_the_mean_size": 9.9, "mean_absolute_difference_in_changes_between_members_as_percent_of_their_mean_size": 8.5}, "ωB97M-V against r²SCAN+rVV10": {"on_each_member's_sign": {"agree": 3, "disagree": 0}, "on_each_pair's_order": {"agree": 3, "disagree": 0}, "mean_difference": 0.113, "mean_absolute_difference_as_percent_of_the_mean_size": 20.2, "mean_absolute_difference_in_changes_between_members_as_percent_of_their_mean_size": 12.2}}}]}